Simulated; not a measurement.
{"formula": "YPd4P2", "space_group": "Pnma", "property": "plasma frequency and Fermi velocity", "method": {"name": "r²SCAN", "program": "The DFT code and BoltzTraP2 26.3.1", "known_error": "In our tests on 28 metals, its plasma frequencies missed the measured ones by 13% in the median and were mostly too high, most of all in the magnets Fe and FeSn, at 1.7 and 2.6 times the measured."}, "notes": ["BoltzTraP2 interpolated the bands from 567 irreducible k-points. The sums over the Fermi surface are at 300 K, without spin–orbit coupling. The plasma frequency is Drude's, unscreened. All electrons are taken to have one mean free path λ, which isn't calculated. Correlations that make electrons heavier are left out."], "caution": "The crystal's structure or ground state is in some doubt; see the notes after the results.", "structure": {"cell": {"a": 7.345, "b": 4.139, "c": 15.061}, "sites": [["Y", "4c", 0.1409, 0.25, 0.1829], ["Pd", "4c", 0.0187, 0.25, 0.6747], ["Pd", "4c", 0.0338, 0.25, 0.9419], ["Pd", "4c", 0.2366, 0.25, 0.3824], ["Pd", "4c", 0.3796, 0.25, 0.0077], ["P", "4c", 0.1911, 0.25, 0.8049], ["P", "4c", 0.223, 0.25, 0.554]], "relaxed_in": "r²SCAN", "starting_structure": "a guess, made by putting other elements into another crystal's structure, and relaxing or resizing it with learned potentials"}, "values": {"plasma_frequency_eV": 2.84, "rms_fermi_velocity_1e5_m_per_s": 4.06, "resistivity_times_mean_free_path_1e-16_ohm_m2": 26.2, "lowest_plasma_frequency_eV": 1.12, "highest_plasma_frequency_eV": 4.03, "resistivity_times_mean_free_path_along_best_axis_1e-16_ohm_m2": 13.7, "resistivity_times_mean_free_path_along_worst_axis_1e-16_ohm_m2": 132}, "ground_state": {"method": "r²SCAN", "program": "dft", "energy_above_hull_meV_per_atom": 0, "magnetic_order": "none"}, "notes_on_the_results": {"notes": ["The plasma frequency is 4.03 eV along b, 2.60 along a and 1.12 along c, with a root mean square of 2.84. On their own k-mesh, these sums have 0.31 states per eV and atom at the Fermi level.", "The resistivity times λ is 13.7 × 10⁻¹⁶ Ω m² along b, 29.4 along a and 132 along c, with a harmonic mean of 26.2.", "The remaining notes are on the crystal's structure and ground state.", "Learned potentials relaxed some other structures of this formula and put them higher, and DFT didn't calculate them, so one may still be lower."]}, "run_times": {"this_property": ["r²SCAN single point with band energies, 8 runs (28 atoms, 96 k-points): from 32 s (bands at 96 k-points) to 3.0 min (bands at 320 k-points) on 16 vCPUs (Intel Xeon), summing to 17 min.", "BoltzTraP2, band interpolation and Boltzmann transport, 4 runs (28 atoms, 12 bands): from 3 s (45 irreducible k-points) to 4 s (567 irreducible k-points) on 4 vCPUs (AMD EPYC), summing to 14 s.", "Together these used 4.6 vCPU-hours."]}}